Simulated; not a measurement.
{"film": "amorphous In–Y oxide (In:Y = 5:1)", "defect": "an oxygen vacancy", "series": "Oxygen vacancies in amorphous In–Y oxide (In:Y = 5:1), from site to site", "method": "Plane-wave PAW DFT in our DFT code, at the one k-point (¼, ¼, ¼) and at the film's own fixed lattice. r²SCAN found the structures, with the middle of a smooth cutoff at 330 eV in the searches and then at 540 eV. HSE06, DD-PBE0 and HISS are single points at those structures, at 510 eV. DD-PBE0 has 1/ε∞ = 0.248 of exact exchange, by the film's calculated ε∞, and HISS is a double range-separated hybrid. An even number of electrons was relaxed without spin, and then tested for a lower magnetic state in r²SCAN, but in the hybrids only at saddles with a narrow gap. \"HSE06, relaxed\" is no single point, but has each structure converged again in HSE06. At each charge DFT relaxed starting structures about the site, and for a full shell that stayed there a learned potential proposed more. The lowest form at the site was taken, which needn't be the lowest in the cell. Where hops were searched, it then settled, step by step, into any lower minimum that it reaches with its electrons kept, either over less than 0.2 eV or, if that minimum is no hop away, by a way no higher than its lowest hop. Values are for the settled form unless they say otherwise. A vacancy lies at that O site of the perfect film which is left over when all O are matched to those by the least movement, so it can move while trapped electrons stay on some of the same metals. An ionised one often settles at another site, and its main level then includes that move. Annealing, which wasn't done, would let an ionised one find lower sites and the glass close up further about it, and so raise its levels. Where no other start held two electrons, some moved metals or an O by 1 to 3 Å to make room for them, and how fast such a form arises is unknown. A hop moves an O or H by over 1.5 Å to another site, or changes what an H is bonded to. It keeps any trapped electrons at every minimum and saddle on its way, and in r²SCAN has a barrier back of at least 0.15 eV. Its barrier is r²SCAN's highest saddle over the start, with no zero-point energy or correction for images. Where it has several, those within 0.1 eV of that one were tested too, and some lower ones, as where its prefactor is large. Its rate adds the waiting time over any of them that lengthens the wait by a quarter or more in some method. An untested one may still be the slowest. A rate is along that one way, and counts no time in any minimum but the start. A hop's end may fall further. A single hop may be undone, so these aren't the activation energies of diffusion. Climbing-image nudged elastic bands (NEBs) ran towards the likeliest neighbouring minima. A saddle was sought at each hump, and any that converged was relaxed down both sides, until saddles, or NEBs with no hump, joined the two ends, or a few rounds had run. The lowest hops found are given, with each sort of end in turn. Rates are from harmonic transition-state theory with quantum modes and no thermal expansion, times Skodje and Truhlar's tunnelling factor for a parabolic barrier. A prefactor is one saddle's rate divided by exp(−barrier/kT), so it includes the zero-point energy, which the barrier leaves out. Every method's rate has r²SCAN's prefactor, in which any other mode within 15 cm⁻¹ of zero counts as 15. The modes are the whole cell's, at the lower cutoff. Structures and charges are r²SCAN's. A metal counts as bonded to O and to H within 2.65 and 2.45 Å for In and 2.95 and 2.7 Å for Y. A bond to O is broken or made if it passes that by 0.15 Å on both sides. Coordinates are in Å from the O, the vacant site, the H or the middle of two H.", "film's_making": "The film is modelled by 6 cubic and periodic cells of 150 atoms, with no surface and no hydrogen of their own. They're fully oxidised (In at +3, Y at +3), so no cation dopes them, and they have no carriers. A learned potential cooled each from a melt, at 30 K/ps from 1,900 to 700 K, at no pressure. Its cations began mixed at random, and cells so small can't show whether they would separate. 2 more of this film's cells were dropped for beginning to crystallise. r²SCAN relaxed the cells to zero pressure, though a cube keeps a shear stress, mostly of 1 to 2 GPa, and aged them: it put a vacancy (neutral, and +2) or a proton at each O, or a hydride beside each metal atom, relaxed, undid that and relaxed again, and kept forms that were over 0.04 eV lower with no O–O or metal–metal bond. A wider search can still find lower ones. A sputtered or ALD film isn't made so, and its structure may differ.", "known_errors": "A random sample of defects was repeated, across some tens of amorphous oxides of In or Sn with various other cations. At the same structures, 55 r²SCAN barriers differed in VASP by 0.04 eV (root mean square; 5% of their mean). Against the RPA at the same structures, 227 barriers differed by 14% of their mean in r²SCAN, 8% in HSE06, 7% in DD-PBE0 and 18% in HISS (root mean squares). On average r²SCAN's were 7% lower, and HISS's 7% higher. The following tests are of the same methods in amorphous In–Ga–Zn oxides, and not in this film. At 34 sites r²SCAN's search was repeated with twice the effort and another seed. Of their 50 lowest barriers, 37 stayed within 0.05 eV. The rest moved by a median of 24%, and three several-fold, mostly as the defect began in another form. At the full cutoff and with opposite finite differences, 12 hops' r²SCAN prefactors moved by 0.08 of a decade (root mean square; 20%), but the harmonic approximation itself wasn't tested. Converged again in cells eight times as large, in r²SCAN at the lower cutoff, 61 barriers moved by 0.10 eV (root mean square; 12% of their mean), and most where the defect rearranges the film widely. Nine more had saddles whose filled level lay over r²SCAN's conduction edge or within 0.3 eV of it, and at least four of those ionised. Even with their electrons kept at the defect, the nine fell by 25% on average (17% in HSE06 at those structures), and two by over 75%. ", "lab_check": "Nothing that this method gives for defects in this film has been checked against measurements. Against six measured amorphous oxides with Sn or Mg, HSE06's gaps were on average 31% too narrow, and HISS's and DD-PBE0's 12 and 15% off (root mean squares). What follows is of the same method in oxides of In, Ga and Zn alone. We found no measured barrier or rate that is known to be this defect's, so these values are unchecked. Models of films' anneals and transistors' drift that were built on like calculations have missed their tests against measurements.", "cell": {"atoms": "In50 Y10 O90", "side_Å": 12.64, "film's_density_g/cm³": 6.63}, "site": "cell 5, site 119 (In3Y), an O that was chosen at random, apart from its cell's others", "charges": [{"charge": "+2", "start": {"vacant_O_site_in_the_perfect_film": {"its_metals_(and_how_many_O_each_has)": "In at 2.06 Å (4 O), In at 2.18 Å (5 O), In at 2.27 Å (6 O), Y at 2.70 Å (7 O)", "Bader_charge_e": -1.31, "electron's_potential_energy_over_the_mean_at_O_eV": -0.55}}, "search": "13 relaxations at neighbouring places, 26 NEBs and 31 saddles", "hops": [{"hop": "the vacancy moves", "saddles_on_the_way": 2, "film's_change": {"furthest_move": "O by 3.17 Å", "move_over_0.5_Å": "8 O and 4 In", "bonds_broken": "8 In–O and 2 Y–O", "bonds_made": "6 In–O and 2 Y–O"}, "saddle": {"its_unstable_mode_moves_most": "O", "moving_O's_metals": "In at 2.00 Å (5 O), In at 2.10 Å (6 O), Y at 2.17 Å (7 O)", "atoms_within_3.5_Å_of_the_moving_O_xyz": "O 0.00 0.00 0.00; In -1.31 -0.43 -1.44; In 0.71 0.47 1.92; Y 1.84 -0.63 -0.96; O 2.16 1.43 0.35; O -0.34 2.32 1.44; O 0.19 -1.54 -2.37; O -2.57 -1.28 0.12; O 2.14 -1.10 1.61; O -0.45 -1.39 2.64; In 0.87 3.05 -0.11; In 0.71 -2.81 1.46; O -1.09 1.33 -2.90; O 1.71 -2.87 -0.43", "imaginary_wavenumber_cm⁻¹": 17}, "end": {"metals_about_the_emptied_site": "In2Y"}, "end_over_the_start_eV": {"r²SCAN": -0.68, "HSE06": -0.62, "DD-PBE0": -0.62, "HISS": -0.6, "HSE06, relaxed": -0.55}, "barrier_eV": {"r²SCAN": 0.31, "HSE06": 0.38, "DD-PBE0": 0.38, "HISS": 0.46}, "barrier's_range_across_methods": {"eV": 0.15, "percent_of_their_mean": 39}, "zero-point_change_eV": -0.02, "rates": {"100 °C": {"prefactor_THz": 0.98, "log10_of_the_rate_per_second": {"r²SCAN": 7.8, "HSE06": 6.9, "DD-PBE0": 6.9, "HISS": 5.7}, "range_in_decades": 2.0}, "250 °C": {"prefactor_THz": 0.91, "log10_of_the_rate_per_second": {"r²SCAN": 8.9, "HSE06": 8.3, "DD-PBE0": 8.3, "HISS": 7.5}, "range_in_decades": 1.5}, "400 °C": {"prefactor_THz": 0.88, "log10_of_the_rate_per_second": {"r²SCAN": 9.6, "HSE06": 9.1, "DD-PBE0": 9.1, "HISS": 8.5}, "range_in_decades": 1.1}}, "notes": ["At the saddle, a run in relaxed HSE06 failed."]}, {"hop": "the vacancy moves", "saddles_on_the_way": 3, "at_the_highest": "a rearrangement on the way", "film's_change": {"furthest_move": "O by 2.05 Å", "move_over_0.5_Å": "3 O and 2 In", "bonds_broken": "4 In–O", "bonds_made": "4 In–O"}, "saddle": {"its_unstable_mode_moves_most": "O", "moving_O's_metals": "In at 1.99 Å (5 O), Y at 2.19 Å (7 O)", "atoms_within_3.5_Å_of_the_moving_O_xyz": "O 0.00 0.00 0.00; In 0.69 0.62 -1.77; Y 0.14 0.42 2.15; In 1.34 -2.38 -0.88; O -2.46 0.14 1.68; In -3.00 0.67 -0.27; O 2.79 -1.55 0.25; O 2.48 0.24 2.11; O -2.82 -1.34 -1.10; O -0.85 0.24 -3.25; O -0.35 -2.77 -1.98; O 2.87 0.99 -1.67; O 0.21 -3.40 0.69", "imaginary_wavenumber_cm⁻¹": 100}, "end": {"metals_about_the_emptied_site": "In3Y"}, "end_over_the_start_eV": {"r²SCAN": 0.08, "HSE06": 0.19, "DD-PBE0": 0.19, "HISS": 0.23, "HSE06, relaxed": 0.25}, "barrier_eV": {"r²SCAN": 0.36, "HSE06": 0.45, "DD-PBE0": 0.44, "HISS": 0.5, "HSE06, relaxed": 0.36}, "barrier's_range_across_methods": {"eV": 0.14, "percent_of_their_mean": 34}, "zero-point_change_eV": -0.03, "other_saddles_that_slow_it": [{"over_r²SCAN's_highest_eV": {"r²SCAN": -0.03, "HSE06": 0.0, "DD-PBE0": 0.0, "HISS": -0.01}, "imaginary_wavenumber_cm⁻¹": 62, "zero-point_change_eV": -0.03, "prefactor_THz": {"100 °C": 3.2, "250 °C": 2.8, "400 °C": 2.7}}], "rates": {"100 °C": {"prefactor_THz": 9.6, "log10_of_the_rate_per_second": {"r²SCAN": 7.8, "HSE06": 6.4, "DD-PBE0": 6.4, "HISS": 5.7, "HSE06, relaxed": 7.5}, "range_in_decades": 2.1}, "250 °C": {"prefactor_THz": 8.8, "log10_of_the_rate_per_second": {"r²SCAN": 9.1, "HSE06": 8.1, "DD-PBE0": 8.1, "HISS": 7.6, "HSE06, relaxed": 8.8}, "range_in_decades": 1.5}, "400 °C": {"prefactor_THz": 8.4, "log10_of_the_rate_per_second": {"r²SCAN": 9.8, "HSE06": 9.0, "DD-PBE0": 9.0, "HISS": 8.6, "HSE06, relaxed": 9.6}, "range_in_decades": 1.2}}, "notes": ["Its rates count the other saddle given too, while the barrier and the prefactor beside them are those of r²SCAN's highest alone. A height over it is from single points at both saddles, as the search left them, with spin tested only at a narrow gap. Relaxed HSE06 takes HSE06's."]}, {"hop": "the vacancy moves", "saddles_on_the_way": 1, "film's_change": {"furthest_move": "O by 2.06 Å", "move_over_0.5_Å": "3 O and 1 In", "bonds_broken": "2 In–O and 1 Y–O", "bonds_made": "3 In–O and 1 Y–O"}, "saddle": {"its_unstable_mode_moves_most": "O", "moving_O's_metals": "In at 1.98 Å (4 O), In at 2.15 Å (6 O), Y at 2.87 Å (7 O)", "atoms_within_3.5_Å_of_the_moving_O_xyz": "O 0.00 0.00 0.00; In -0.87 -1.55 -0.87; In 1.18 1.76 0.34; O 0.22 1.26 2.23; O 0.54 2.06 -1.70; O 2.55 0.24 1.00; In -1.60 1.82 -1.42; Y 2.30 -1.70 -0.23; In 1.19 -0.55 2.67; O 0.70 -2.67 -1.49; O -2.02 -2.36 0.76; O -0.20 -0.38 -3.21; Y -2.15 1.53 2.25; O -2.85 2.00 0.18", "imaginary_wavenumber_cm⁻¹": 203}, "end": {"metals_about_the_emptied_site": "In3Y"}, "end_over_the_start_eV": {"r²SCAN": -0.98, "HSE06": -0.91, "DD-PBE0": -0.92, "HISS": -0.89, "HSE06, relaxed": -0.87}, "barrier_eV": {"r²SCAN": 0.39, "HSE06": 0.42, "DD-PBE0": 0.42, "HISS": 0.44, "HSE06, relaxed": 0.45}, "barrier's_range_across_methods": {"eV": 0.06, "percent_of_their_mean": 13}, "zero-point_change_eV": -0.02, "rates": {"100 °C": {"prefactor_THz": 8.6, "log10_of_the_rate_per_second": {"r²SCAN": 7.7, "HSE06": 7.2, "DD-PBE0": 7.3, "HISS": 6.9, "HSE06, relaxed": 6.9}, "range_in_decades": 0.8}, "250 °C": {"prefactor_THz": 8.3, "log10_of_the_rate_per_second": {"r²SCAN": 9.2, "HSE06": 8.9, "DD-PBE0": 8.9, "HISS": 8.6, "HSE06, relaxed": 8.6}, "range_in_decades": 0.5}, "400 °C": {"prefactor_THz": 8.2, "log10_of_the_rate_per_second": {"r²SCAN": 10.0, "HSE06": 9.8, "DD-PBE0": 9.8, "HISS": 9.6, "HSE06, relaxed": 9.6}, "range_in_decades": 0.4}}}]}, {"charge": "0", "start": {"vacant_O_site_in_the_perfect_film": {"its_metals_(and_how_many_O_each_has)": "In at 2.06 Å (4 O), In at 2.18 Å (5 O), In at 2.27 Å (6 O), Y at 2.70 Å (7 O)", "Bader_charge_e": -1.31, "electron's_potential_energy_over_the_mean_at_O_eV": -0.55}, "trapped_electrons": {"of_the_highest_filled_level": "In with 3 O has 29% (and gains 0.89 e), In with 5 O has 8% (and gains 0.21 e)", "closest_of_those_metals": "In–In at 2.99 Å, against 3.56 in the perfect film"}}, "search": "14 relaxations at neighbouring places, 16 NEBs and 14 saddles", "ionising": "It can give electrons to the conduction band. In r²SCAN the lowest such way found has its top 1.08 eV over the start. That is only an upper bound, and has no rate, since the band lies well over its true edge at this k-point. That way is lower than any hop that was found at this charge, so in r²SCAN it would probably ionise first.", "hops": [{"hop": "the vacancy moves", "saddles_on_the_way": 1, "film's_change": {"furthest_move": "O by 2.47 Å", "move_over_0.5_Å": "4 O", "bonds_broken": "4 In–O and 1 Y–O", "bonds_made": "3 In–O"}, "saddle": {"its_unstable_mode_moves_most": "O", "moving_O's_metals": "In at 2.11 Å (5 O), Y at 2.31 Å (6 O), In at 2.34 Å (5 O)", "atoms_within_3.5_Å_of_the_moving_O_xyz": "O 0.00 0.00 0.00; In 1.65 1.22 -0.50; Y -1.79 0.88 1.16; In -0.23 -1.96 -1.25; In -1.33 1.12 -2.15; O 1.10 -2.63 0.20; In 1.83 -1.47 1.77; O 2.92 -0.38 0.20; O -0.43 2.58 1.80; O -2.65 1.97 -0.67; O -1.60 -2.99 0.03; O -2.31 -1.14 2.36", "imaginary_wavenumber_cm⁻¹": 189}, "end": {"trapped_electrons": {"of_the_highest_filled_level": "In with 5 O has 14% (and gains 0.48 e), In with 5 O has 12% (and gains 0.45 e)", "closest_of_those_metals": "In–In at 2.99 Å, against 3.36 in the perfect film"}, "metals_about_the_emptied_site": "In3Y"}, "end_over_the_start_eV": {"r²SCAN": 0.16, "HSE06": 0.19, "DD-PBE0": 0.2, "HISS": 0.3, "HSE06, relaxed": 0.2}, "barrier_eV": {"r²SCAN": 1.32, "HSE06": 1.45, "DD-PBE0": 1.48, "HISS": 1.78, "HSE06, relaxed": 1.46}, "barrier's_range_across_methods": {"eV": 0.46, "percent_of_their_mean": 31}, "zero-point_change_eV": -0.05, "rates": {"100 °C": {"prefactor_THz": 40.0, "log10_of_the_rate_per_second": {"HSE06": -5.9, "DD-PBE0": -6.4, "HISS": -10.4, "HSE06, relaxed": -6.2}, "range_in_decades": 4.5}, "250 °C": {"prefactor_THz": 34.0, "log10_of_the_rate_per_second": {"HSE06": -0.4, "DD-PBE0": -0.7, "HISS": -3.6, "HSE06, relaxed": -0.6}, "range_in_decades": 3.2}, "400 °C": {"prefactor_THz": 32.0, "log10_of_the_rate_per_second": {"HSE06": 2.7, "DD-PBE0": 2.4, "HISS": 0.2, "HSE06, relaxed": 2.5}, "range_in_decades": 2.5}}, "notes": ["At the saddle, in r²SCAN, the highest filled level lies over the conduction edge or within 0.3 eV of it, so in a larger cell the band may take its electrons."]}], "notes": ["The search went on past any minimum in which its electrons stayed on the same two metals, or in the same lone pair of a Sn, Sb or Ge, and counted that as its own site."]}], "note_on_the_runs": "A run of rough relaxations has up to four, with the time of all and the steps of the longest.", "run_times": ["rough r²SCAN relaxations of a search, in our DFT code, 8 runs (149 atoms): 74 to 527 s each on 4 vCPUs (AMD EPYC).", "rough r²SCAN bands, with their saddles and descents, in our DFT code, 42 runs (149 atoms): 168 to 4,295 s each on 4 vCPUs (AMD EPYC, AMD EPYC 9755, Intel Xeon).", "r²SCAN saddle search and single point, in our DFT code, 6 runs (149 atoms): 208 to 927 s each on 8 vCPUs (AMD EPYC, Intel Xeon).", "single points in HSE06, DD-PBE0, HISS, with the search for lower states, in our DFT code, 8 runs (149 atoms): 39 to 108 s each on one H100.", "r²SCAN relaxation and single point, in our DFT code, 4 runs (149 atoms): 192 to 719 s each on 8 vCPUs (AMD EPYC, Intel Xeon).", "HSE06 relaxation and single point, in our DFT code, 4 runs (149 atoms): 21 to 30 s each on one H100.", "the whole cell's rough r²SCAN force constants, by finite differences, in our DFT code, 7 runs (149 atoms): 134 to 161 s each on one H100.", "HSE06 saddle search and single point, in our DFT code, 3 runs (149 atoms): 29 to 50 s each on one H100.", "single points in r²SCAN, HSE06, DD-PBE0, HISS, with the search for lower states, in our DFT code, 2 runs (149 atoms): 42 to 64 s each on one H100."]}